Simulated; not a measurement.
{"formula": "RaO", "space_group": "Fm-3m", "property": "elastic stiffness", "method": {"name": "r²SCAN, from the stresses under strains of about 1% with the atoms relaxed, at 0 K", "program": "dft", "known_error": "In our tests of r²SCAN on semiconductors and insulators without moments, the bulk modulus was typically 6% from the measured one (167 crystals), and the shear modulus 4%, mostly too high (57)."}, "notes": ["The constants are the independent ones, in Voigt's notation.", "The first three moduli are a polycrystal's, as Hill's means of Reuss's and Voigt's bounds, and they give the sound speeds and the Debye temperature. The hydrostatic bulk modulus is a single crystal's, in the limit of zero pressure. The minimum conductivity is Cahill's estimate of what vibrations alone would carry in the same solid fully disordered, at high temperature, and isn't the crystal's.", "An elastically stable crystal can still have unstable vibrations.", "The values leave out spin–orbit coupling.", "The remaining notes are on the crystal's structure and ground state.", "Nearly all the compounds of Ra from which the hull is built are copies of like elements' compounds, so a missing competing phase is likelier than usual.", "The gap in r²SCAN is typically 20 to 30% too narrow, by our tests.", "With spin–orbit coupling a gap in r²SCAN is usually too narrow, so it needn't be nearer the real one than the gap without."], "structure": {"cell": {"a": 5.731}, "sites": [["Ra", "4a", 0, 0, 0], ["O", "4b", 0.5, 0.5, 0.5]], "relaxed_in": "r²SCAN", "starting_structure": "a guess, made by putting other elements into another crystal's structure, with its cell estimated from like compounds, by learned potentials and a fit to DFT's volumes"}, "values": {"bulk_modulus_GPa": 67.5, "shear_modulus_GPa": 32.3, "young_modulus_GPa": 83.5, "poisson_ratio": 0.29, "elastically_stable": true, "elastic_constants_GPa": {"C11": 116, "C12": 43.2, "C44": 29.7}, "density_g_per_cm3": 8.54, "hydrostatic_bulk_modulus_GPa": 67.5, "bulk_modulus_bounds_GPa": [67.5, 67.5], "shear_modulus_bounds_GPa": [32.1, 32.4], "universal_anisotropy_index": 0.05, "bulk_over_shear_modulus": 2.09, "young_moduli_along_x_y_z_GPa": [92.7, 92.7, 92.7], "linear_compressibilities_along_x_y_z_per_TPa": [4.94, 4.94, 4.94], "longitudinal_sound_speed_km_per_s": 3.6, "transverse_sound_speed_km_per_s": 1.94, "mean_sound_speed_km_per_s": 2.17, "debye_temperature_K": 225, "minimum_lattice_thermal_conductivity_W_per_m_K": 0.51}, "ground_state": {"method": "r²SCAN", "program": "dft", "energy_above_hull_meV_per_atom": 0, "magnetic_order": "none"}, "run_times": {"this_property": ["r²SCAN relaxation in a fixed cell for the elastic constants, 2 runs (2 atoms, 7×7×7 k-mesh, 1 step): 8 to 9 s each on 4 vCPUs (Intel Xeon)."]}}